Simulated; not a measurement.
{"formula": "BaInNbO5", "space_group": "C2/c", "property": "lattice thermal conductivity", "of": {"temperature_K": 300}, "method": {"name": "harmonic phonons by finite displacements in r²SCAN", "program": "Our DFT code for the forces and phonopy 4.13 for the interpolation, with our own scripts for the force constants and sums", "known_error": "In our tests of r²SCAN, 11 of 136 crystals with a measured structure had an imaginary mode, and in 7 crystals whose lowest mode was at 20i to 73i cm⁻¹, VASP's lay within 9 cm⁻¹ of it."}, "notes": ["The remaining notes are on the crystal's structure and ground state.", "In a wide-gap oxide of Ti, V, Nb, Ta, Mo or W, the gap in r²SCAN is typically 0 to 15% below the measured edge of absorption, by our tests."], "caution": "Some of these results are doubtful; see the notes after them.", "structure": {"cell": {"a": 7.225, "b": 9.796, "c": 7.72, "beta": 113.23}, "sites": [["Ba", "4e", 0, 0.3269, 0.25], ["In", "4e", 0, 0.6913, 0.25], ["Nb", "4a", 0, 0, 0], ["O", "4e", 0, 0.0469, 0.25], ["O", "8f", 0.0943, 0.1912, 0.5829], ["O", "8f", 0.2146, 0.4414, 0.9186]], "relaxed_in": "r²SCAN", "starting_structure": "a guess, made by putting other elements into a known structure and scaling its cell"}, "values": {"conductivity_W_per_m_K": null}, "ground_state": {"method": "r²SCAN", "program": "our DFT code", "energy_above_hull_meV_per_atom": 108, "magnetic_order": "none"}, "notes_on_the_results": {"notes": ["No conductivity was calculated, since the Boltzmann equation needs every phonon to be real.", "There are imaginary modes at 3 of the 6 wavevectors that were calculated. The lowest calculated mode is 131i cm⁻¹ at Γ. It has 68% of its kinetic energy on Nb and 25% on O, and moves the atoms mostly along c. Nb moves furthest. So the crystal would distort at 0 K, unless zero-point motion prevents it. Heat can make such a structure stable, which harmonic phonons can't show."]}, "run_times": {"this_property": ["Our DFT code, r²SCAN single point (16 atoms, 96 k-points): 24 s on 4 vCPUs (AMD EPYC).", "Our DFT code, r²SCAN single point, 121 runs: from 10 s (16 atoms, 96 k-points) to 31 s (32 atoms, 48 k-points) on 16 vCPUs (AMD EPYC), summing to 40 min.", "Our DFT code, r²SCAN DFPT permittivity and Born charges with their ground state (16 atoms, 45 k-points, further k-points of its own for the field's response): 20 s on 16 vCPUs (AMD EPYC).", "phonopy, phonon spectrum and thermal properties from given force constants (16 atoms): 5 s on 4 vCPUs (AMD EPYC).", "phonopy, phonon density of states from given force constants (16 atoms): 3 s on 4 vCPUs (AMD EPYC).", "Together these used 11 vCPU-hours."]}}